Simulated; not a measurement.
{"formula": "CaCu2F12", "space_group": "P-4m2", "property": "lattice thermal conductivity", "of": {"temperature_K": 300}, "method": {"name": "harmonic phonons by finite displacements in r²SCAN+rVV10", "program": "Our DFT code for the forces and phonopy 4.13 for the interpolation, with our own scripts for the force constants and sums", "known_error": "In our tests of r²SCAN, 11 of 136 crystals with a measured structure had an imaginary mode, and in 7 crystals whose lowest mode was at 20i to 73i cm⁻¹, VASP's lay within 9 cm⁻¹ of it."}, "notes": ["The remaining notes are on the crystal's structure and ground state.", "In our tests on oxides and fluorides of Cu or Ag that is beyond divalent, the gap in r²SCAN+rVV10 was typically 45 to 65% narrower than HSE06's, which may itself be too wide."], "caution": "Some of these results are doubtful; see the notes after them.", "values": {"conductivity_W_per_m_K": null}, "structure": {"cell": {"a": 5.681, "c": 6.094}, "sites": [["Ca", "1a", 0, 0, 0], ["Cu", "2g", 0, 0.5, 0.2513], ["F", "2g", 0, 0.5, 0.5362], ["F", "2g", 0, 0.5, 0.9607], ["F", "8l", 0.211, 0.2721, 0.2427]], "relaxed_in": "r²SCAN+rVV10", "starting_structure": "a guess, made by putting other elements into another crystal's structure, and relaxing or resizing it with learned potentials"}, "ground_state": {"method": "r²SCAN+rVV10", "program": "our DFT code", "energy_above_hull_meV_per_atom": 150, "magnetic_order": "none"}, "notes_on_the_results": {"notes": ["No conductivity was calculated, since the Boltzmann equation needs every phonon to be real.", "There are imaginary modes at 6 of the 6 wavevectors that were calculated. The lowest calculated mode is 47i cm⁻¹ at Γ. It has 86% of its kinetic energy on F and 13% on Ca. F moves furthest. So the crystal would distort at 0 K, unless zero-point motion prevents it. Heat can make such a structure stable, which harmonic phonons can't show."]}, "run_times": {"this_property": ["Our DFT code, r²SCAN+rVV10 single point (15 atoms, 256 k-points): 52 s on 4 vCPUs (Intel Xeon).", "Our DFT code, r²SCAN+rVV10 single point, 61 runs: from 14 s (15 atoms, 256 k-points) to 94 s (30 atoms, 128 k-points) on 16 vCPUs, summing to 48 min.", "Our DFT code, r²SCAN DFPT permittivity and Born charges with their ground state (15 atoms, 192 k-points, further k-points of its own for the field's response): 55 s on 16 vCPUs (Intel Xeon).", "phonopy, phonon spectrum and thermal properties from given force constants (15 atoms): 3 s on 4 vCPUs (AMD EPYC).", "phonopy, phonon density of states from given force constants (15 atoms): 3 s on 4 vCPUs (AMD EPYC).", "Together these used 13 vCPU-hours."]}}